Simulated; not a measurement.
{"formula": "GaV2S4", "space_group": "Imm2", "property": "orbital make-up of the electronic states", "method": {"name": "r²SCAN, with Löwdin's projections of the states", "program": "our DFT code", "known_error": "In our tests on 61 crystals, our DFT code and VASP agreed within 0.05 eV on a centre and 1 point on a share nine times in ten, but another choice of orbitals often changes a share by 10 to 60% of itself, and typically moves a centre by 0.1 eV, or by 0.3 for an early metal's d and 0.7 for a metal's p."}, "notes": ["Our DFT code projects the states on free atoms' orbitals, made orthogonal by Löwdin's method, and our own script averages over energy, so counts and shares are approximate.", "A shell's centre is the mean energy of the middle 80% of its filled states, over all its element's atoms, and its marks are the means around their 10% and 90% points. Its count includes its share of the bonds, so a formally empty shell has one too.", "Energies are from the Fermi level, and states are counted down to −17 eV. A shell may have gaps between its marks, so its centre is a mean and needn't be a level. Weight in a distant band can pull a mark far out, and the centre too.", "Densities of states are of both spins, and are converged to about 5%, except beside narrow peaks and in dips. Those at the Fermi level are averaged over about 0.1 eV, so beside a steep edge they take in its tail.", "The rest of the states lies in shells that aren't named, such as most elements' outer s, or in no orbital, as between the atoms. Most metals' empty p shells aren't projected on, so their neighbours' counts and shares take in part of that weight.", "The remaining notes are on the crystal's structure and ground state.", "r²SCAN can give a metal moments that are too large, or that the real one lacks, and can choose the wrong order."], "caution": "The crystal's structure or ground state is in some doubt; see the notes after the results.", "structure": {"cell": {"a": 3.221, "b": 14.746, "c": 5.581}, "sites": [["Ga", "2a", 0, 0, 0], ["V", "4d", 0, 0.2506, 0.0258], ["S", "4d", 0, 0.1507, 0.6936], ["S", "4d", 0, 0.3488, 0.6925]], "relaxed_in": "r²SCAN", "starting_structure": "a guess, made by putting other elements into a structure that a learned potential had relaxed, and scaling its cell"}, "values": {"filled_shells": {"Ga 4s": {"electrons_per_atom": 1.7, "centre_eV": -4.29, "lower_mark_eV": -7.6, "upper_mark_eV": -1.1}, "Ga 4p": {"electrons_per_atom": 1.1, "centre_eV": null, "lower_mark_eV": null, "upper_mark_eV": -1.8}, "V 3d": {"electrons_per_atom": 3.9, "centre_eV": -2.58, "lower_mark_eV": -6.8, "upper_mark_eV": -0.5}, "S 3p": {"electrons_per_atom": 4.5, "centre_eV": -3.83, "lower_mark_eV": -6.2, "upper_mark_eV": -1.9}}, "states_at_the_fermi_level_per_eV_per_atom": 0.2, "mean_states_per_eV_per_atom_in_ranges_from_the_fermi_level": {"−1.5 to 0 eV": 0.4, "−0.3 to 0 eV": 0.21, "0 to 0.3 eV": 0.31, "0 to 1.5 eV": 0.45}, "shares_at_the_fermi_level_percent": {"V 3d": 74, "S 3p": 13, "Ga 4p": 4, "Ga 4s": 2, "the rest": 6}, "states_at_the_fermi_level_per_eV_per_atom_of_its_element": {"Ga 4s": 0.032, "Ga 4p": 0.059, "V 3d": 0.52, "S 3p": 0.045}}, "ground_state": {"method": "r²SCAN", "program": "our DFT code", "energy_above_hull_meV_per_atom": 239, "magnetic_order": "antiferromagnetic"}, "notes_on_the_results": {"notes": ["Part of Ga 4p lies far down, among the s bands, which pull its lower mark down to −14.0 eV, and can pull its centre too, which comes out at −5.94 eV, so neither is given as a value.", "Within 1.5 eV of the Fermi level the density of states, per eV and atom and averaged over about 0.1 eV, is highest (0.82) at the upper end of that range. Within 1.5 eV of the Fermi level it is lowest (0.18) at −0.05 eV.", "The remaining notes are on the crystal's structure and ground state.", "In its magnetic order, a distortion shifts atoms by up to 0.03 Å, which is averaged out in the structure that is given.", "The ground state's bands, in r²SCAN, touch or overlap only slightly, and that functional can close a real gap."]}, "run_times": {"this_property": ["Our DFT code, r²SCAN single point with density of states (14 atoms, 484 k-points, 3,087-point k-mesh for the density of states, spin-polarised): 8.2 min on 16 vCPUs (Intel Xeon)."]}}